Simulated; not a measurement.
{"property": "local vibrational modes of a defect", "host": "bixbyite Y₂O₃", "formula": "Y2O3", "defect": "Si on a site of Y", "symbol": "Si_Y", "charge": "-1", "space_group_of_the_host": "Ia-3", "series": ["Local modes of an atom on a site of Y in bixbyite Y₂O₃", "Local modes of Si_Y in bixbyite Y₂O₃, by charge", "Local modes of Si_Y(-1) across hosts"], "method": "Every value is calculated by DFT, and not measured, in the plane-wave PAW program VASP 6.6.1, and is in the meta-GGA r²SCAN unless it's under another method's name. The cell has 80 sites, on the lattice of r²SCAN in our DFT code, with one mean-value k-point, a cutoff of 500 eV and the PAW files O_GW_new, Si and Y_sv. Its charge has a uniform background, and its forces no correction for that. Each run began with a rough one in PBEsol, from neutral atoms, whose mismatch in charge can set off a BRMIX warning there. The form and spin that it starts from were the lowest at this charge in HSE06, in a search of many sites, shapes and spins in our DFT code, on an earlier build, in which this charge is stable for some Fermi levels. That leaves out states whose carrier spreads into the host's bands. Such a search misses a lower form in about 4% of cases. r²SCAN relaxed that start, and moved the light atom (Si#1) by ±0.02 Å along three axes. The other force constants began as the perfect supercell's in r²SCAN, with guessed springs for new bonds. Those that a local mode needs were then calculated, by further moves along it, until at least 95% of it lay along calculated moves. That analysis is by our own code. To compare methods, the screened hybrid HSE06 and the GGAs PBEsol and RPBE were each set to relax the defect in that cell, and to move it there along the highest of those modes, up to three (only the highest of a degenerate set), allowing for a small change in their shape. All keep that one lattice. Each method's own would change its values. There is no dispersion term, spin–orbit coupling, temperature or zero-point expansion of the lattice.", "lab_check": "For modes of heavier atoms, r²SCAN passed a check against 45 measured lines in semiconductors, with none in an oxide. It found no mode for one. Its harmonic values of the rest were 2.0% off on average and 9% at worst, and its changes between defects in one host were 8% off, with the right sign in 269 of the 270 that were over 3%. HSE06 was about 2% off, and PBEsol and RPBE 3 to 4% too low. Over both H and heavier atoms, 45 isotope shifts were 4.6% off. Most of the measured lines were read in abstracts, reviews and tables, and no mode in a gap of the host's bands was among them.", "known_error": "In 95 defects in oxides, nitrides and other crystals with wide gaps, a cell of about twice this size changed local modes by 0.5% on average and 2.6% at most, but for one that relaxed otherwise. A 2×2×2 k-mesh changed those of about 120 defects by 0.2% on average and 3% at most. Harder PAW files at 950 eV changed 115 defects' modes by 0.5% on average and 7% at most. Moving every atom changed three defects' by at most 0.2%. A mode near a band's edge can count as local in one cell and not in another, and one can be missed if it's weakly localised, above all in a gap, or if it lies mostly on a displaced neighbour. Under 1,000 cm⁻¹ HSE06's values, which come from its forces, are now and then rough. ", "definitions": "A local mode here lies outside the perfect crystal's phonon bands (over 1% above their top, or in a gap and 2.5% clear of them), and has at least 30% of its kinetic energy on the light atoms and their neighbours. The defect's other atoms may have modes of their own, which are given apart, and only where they were calculated and lie over 2% above the bands. The point group is that of the atoms within about 3 Å of the defect, to 0.05 Å. Modes that it makes degenerate are given as one, at their mean, since the cell's shape and its k-points can split them, and can lower the point group too. Wavenumbers are harmonic unless they're called anharmonic, and are for each element's commonest isotope. Whether a mode shows in infrared absorption or Raman scattering isn't calculated. A light atom's force constants and own wavenumbers are with every other atom held, along its three principal axes, and aren't lines of a spectrum. Its quartiles are those of the wavenumbers among which its kinetic energy along that axis is shared once all atoms move. Inside the host's bands these are rough, since they rest mostly on the perfect crystal's force constants, and are no sharp lines. A small v is a vacancy.", "structure_in_r²SCAN": {"shape": "One Si lies between the sites, with 3 O at 1.70 to 1.71 Å and 3 Y at 2.89 to 3.01 Å. A 6-fold site of Y is empty, 1.37 Å from the Si.", "point_group": "C1", "atoms_Å": {"Si#1": "0.000 0.000 0.000", "O#2": "0.395 0.450 -1.588", "O#3": "-1.641 0.399 0.204", "O#4": "0.606 -1.541 0.412", "Y#5": "2.000 2.018 -0.554", "Y#6": "-0.895 2.007 1.962", "Y#7": "1.925 -0.473 2.272"}, "largest_force_left_eV/Å": 0.009}, "electrons_in_r²SCAN": {"net_spin_μB": 0, "least_gap_within_one_spin_at_the_k_point_eV": 2.77, "energies_of_other_net_spins_above_it_unrelaxed_eV": {"2 μB": 2.78}}, "top_of_the_host's_phonon_bands_in_r²SCAN": "619 cm⁻¹, from the force constants of a perfect cell of 160 sites. Those lack the long-range field of the longest longitudinal optical waves, which may lie higher, or in a gap. Without that field a gap among the optical bands can also close, and a mode in it then isn't listed.", "local_modes": [{"r²SCAN_wavenumber_cm⁻¹": 759, "degeneracy": 1, "lies": "23% above the host's phonon bands", "shares_of_its_kinetic_energy": {"Si#1": 0.39, "O#3": 0.27, "O#4": 0.15, "O#2": 0.09}, "moves_for_a_longest_of_1": {"Si#1": "0.62 -0.57 0.33", "O#2": "0.07 0.15 -0.56", "O#3": "-0.98 0.17 0.07", "O#4": "-0.21 0.71 -0.11"}, "changes_of_bonds_with_those_moves": {"Si#1–O#2": 0.89, "Si#1–O#3": 1.69, "Si#1–O#4": -1.55, "Si#1–Y#6": 0.37, "Si#1–Y#7": -0.76}, "direction_of_Si#1's_move": "14° from a ⟨111⟩ direction", "isotopes_in_r²SCAN": [{"change": "³⁰Si in place of ²⁸Si at Si#1", "wavenumber_cm⁻¹": 750, "shift_cm⁻¹": -9.5}], "by_method_cm⁻¹": {"r²SCAN": 759, "HSE06": 762, "PBEsol": 723, "RPBE": 737, "r²SCAN with harder PAW files at 950 eV": 761}, "methods'_range_as_%_of_their_mean": 5.2}, {"r²SCAN_wavenumber_cm⁻¹": 758, "degeneracy": 1, "lies": "22% above the host's phonon bands", "motion": "It mainly stretches O#2–Si#1.", "shares_of_its_kinetic_energy": {"O#2": 0.46, "Si#1": 0.37, "O#3": 0.1}, "moves_for_a_longest_of_1": {"Si#1": "-0.39 -0.05 0.55", "O#2": "0.22 0.15 -0.96", "O#3": "0.45 -0.04 -0.07", "O#4": "0.05 -0.04 -0.04"}, "changes_of_bonds_with_those_moves": {"Si#1–O#2": 1.61, "Si#1–O#3": -0.89, "Si#1–Y#5": 0.42, "Si#1–Y#6": -0.47, "Si#1–Y#7": -0.19}, "direction_of_Si#1's_move": "11° from a ⟨110⟩ direction", "isotopes_in_r²SCAN": [{"change": "³⁰Si in place of ²⁸Si at Si#1", "wavenumber_cm⁻¹": 748, "shift_cm⁻¹": -9.4}, {"change": "¹⁸O in place of ¹⁶O at O#2", "wavenumber_cm⁻¹": 737, "shift_cm⁻¹": -21.0}], "by_method_cm⁻¹": {"r²SCAN": 758, "HSE06": 765, "PBEsol": 721, "RPBE": 734, "r²SCAN with harder PAW files at 950 eV": 757}, "methods'_range_as_%_of_their_mean": 5.8}, {"r²SCAN_wavenumber_cm⁻¹": 706, "degeneracy": 1, "lies": "14% above the host's phonon bands", "shares_of_its_kinetic_energy": {"O#4": 0.4, "O#3": 0.23, "Si#1": 0.21, "O#2": 0.07}, "moves_for_a_longest_of_1": {"Si#1": "0.23 0.48 0.10", "O#2": "0.08 0.01 -0.42", "O#3": "-0.75 0.02 0.06", "O#4": "0.19 -0.98 0.10"}, "changes_of_bonds_with_those_moves": {"Si#1–O#2": 0.32, "Si#1–O#3": 0.83, "Si#1–O#4": 1.3, "Si#1–Y#5": -0.51, "Si#1–Y#6": -0.35, "Si#1–Y#7": -0.16}, "direction_of_Si#1's_move": "22° from a ⟨110⟩ direction", "isotopes_in_r²SCAN": [{"change": "³⁰Si in place of ²⁸Si at Si#1", "wavenumber_cm⁻¹": 701, "shift_cm⁻¹": -4.8}], "by_method_cm⁻¹": {"r²SCAN": 706, "HSE06": 710, "PBEsol": 671, "RPBE": 686, "r²SCAN with harder PAW files at 950 eV": 708}, "methods'_range_as_%_of_their_mean": 5.7}], "light_atoms_in_r²SCAN": [{"atom": "Si#1", "neighbours_Å": {"O#2": 1.697, "O#3": 1.701, "O#4": 1.706, "Y#5": 2.895, "Y#6": 2.946, "Y#7": 3.015}, "principal_axes": [{"axis": "0.78 -0.63 0.02", "force_constant_eV/Å²": 30.7, "own_wavenumber_cm⁻¹": 546, "quartiles_cm⁻¹": [240, 430, 760]}, {"axis": "0.33 0.38 -0.87", "force_constant_eV/Å²": 28.2, "own_wavenumber_cm⁻¹": 524, "quartiles_cm⁻¹": [250, 370, 760]}, {"axis": "-0.54 -0.68 -0.50", "force_constant_eV/Å²": 21.6, "own_wavenumber_cm⁻¹": 458, "quartiles_cm⁻¹": [310, 390, 550]}]}], "bonds_by_method_Å": {"mean from Si#1 to O#2, O#3 and O#4": {"r²SCAN": 1.701, "HSE06": 1.699, "PBEsol": 1.717, "RPBE": 1.715, "r²SCAN with harder PAW files at 950 eV": 1.704}}, "host_crystal": {"primitive_cell_Å": ["5.3045 5.3045 5.3045", "5.3045 -5.3045 -5.3045", "-5.3045 5.3045 -5.3045"], "supercell_matrices": {"80 sites": [[1, 0, 1], [0, 1, 1], [-1, -1, 0]]}}, "run_times": ["r²SCAN relaxation, force constants and local modes, in VASP, in the small cell (80 atoms): 3,705 s on 16 vCPUs (AMD EPYC).", "HSE06 relaxation and displacements, in VASP, in the small cell (80 atoms): 3,212 s on 32 vCPUs (AMD EPYC).", "PBEsol relaxation and displacements, in VASP, in the small cell (80 atoms): 605 s on 16 vCPUs (AMD EPYC).", "RPBE relaxation and displacements, in VASP, in the small cell (80 atoms): 885 s on 16 vCPUs (AMD EPYC).", "r²SCAN relaxation and displacements, in VASP, in the small cell, with harder PAW files at 950 eV (80 atoms): 7,014 s on 16 vCPUs (Intel Xeon).", "r²SCAN single point at another spin, in VASP, in the small cell (80 atoms): 198 s on 16 vCPUs (Intel Xeon)."]}